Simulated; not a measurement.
{"formula": "AcH(CN2)", "space_group": "P2_1/m", "property": "effective masses", "method": {"name": "r²SCAN without spin–orbit coupling or phonons, as the bare bands' conductivity masses, averaged over each edge's carriers at 300 K", "program": "The DFT code and BoltzTraP2 26.3.1", "known_error": "In our tests against HSE06 with spin–orbit coupling, r²SCAN's mean masses were 8% off for the electrons of 12 semiconductors and 13% off for the holes of nine, which were mostly too light."}, "notes": ["A carrier's mass is the harmonic mean over directions.", "The distance to the next band is the least at one k-point, among the states within 0.1 eV of the edge.", "Coordinates of k are in the reciprocal axes of the conventional cell.", "The remaining notes are on the crystal's structure and ground state.", "The gap in r²SCAN is typically 20 to 30% too narrow, by our tests."], "values": {"electron_mass_mₑ": 1.1, "electron_masses_by_direction_mₑ": {"along b": 0.89, "at 15° from c": 0.93, "at 15° from the normal to the bc plane": 1.7}, "electron_density_of_states_mass_mₑ": 1.7, "effective_density_of_conduction_states_at_300_K_per_cm3": 5.4e+19, "conduction_bottom_at": "near k = (0.5, 0.17, 0)", "distance_to_the_next_conduction_band_eV": 0.4, "hole_mass_mₑ": 1.8, "hole_masses_by_direction_mₑ": {"at 20° from [10−1]": 1.3, "at 9° from [101]": 1.9, "along b": 3.1}, "hole_density_of_states_mass_mₑ": 4.4, "effective_density_of_valence_states_at_300_K_per_cm3": 2.3e+20, "valence_top_at": "near k = (0.36, 0.03, −0.57)", "distance_to_the_next_valence_band_eV": 0.0}, "structure": {"cell": {"a": 5.515, "b": 4.065, "c": 6.645, "beta": 104}, "sites": [["Ac", "2e", 0.1858, 0.25, 0.2997], ["C", "2e", 0.3315, 0.25, 0.8055], ["N", "2e", 0.1572, 0.25, 0.8905], ["N", "2e", 0.4996, 0.25, 0.713], ["H", "2e", 0.857, 0.25, 0.4883]], "relaxed_in": "r²SCAN", "starting_structure": "a guess, made by putting other elements into another crystal's structure, and relaxing or resizing it with learned potentials"}, "ground_state": {"method": "r²SCAN", "program": "dft", "energy_above_hull_meV_per_atom": 0, "magnetic_order": "none"}, "run_times": {"this_property": ["r²SCAN single point with band energies, 2 runs (10 atoms, 60 k-points): 7 s (bands at 2 k-points) and 17 s (bands at 109 k-points) on 4 vCPUs (AMD EPYC).", "r²SCAN single point with band energies, 4 runs (10 atoms, 60 k-points): from 8 s (bands at 298 k-points) to 18 s (bands at 320 k-points) on 16 vCPUs, summing to 46 s.", "BoltzTraP2, band interpolation and Boltzmann transport (10 atoms, 5 bands, 631 irreducible k-points): 10 s on 4 vCPUs (AMD EPYC).", "Together these used 15 vCPU-minutes."]}}